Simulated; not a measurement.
{"reaction": "CuCl + SiCl3 → Cu + SiCl4", "what": "Abstraction in the gas: SiCl3 takes Cl from Cu.", "about": "One reaction of two uncharged molecules in the gas. The first is a precursor for atomic layer or chemical vapour deposition, a fragment of one or the product of its earlier exchanges, and the other a co-reactant, etchant, by-product or radical that it may meet. Such reactions run where doses overlap, and are only analogues of those on a surface. The reaction was listed by rule, so the same pair may react faster in another way, and its molecules may never have been made. Each is taken as a monomer, though some, such as BH3 and many of Al's, dimerise. Formulas show which atoms are joined, and no multiple bonds.", "method": {"program": "PySCF 2.15.1, in Gaussian basis sets with density fitting. Elements beyond Kr have scalar-relativistic core potentials, and lighter ones no relativity.", "search": "The learned potential OrbMol-v2 searched each molecule's shapes, conformers and spins. It sought the path from random guesses with the bonds half made, and by drawing the free molecules together, and followed each saddle down on both sides. Isomers of one complex are taken to interconvert freely.", "structures": "The lowest few forms of each molecule and the lowest path's saddles were relaxed in ωB97X-D3(BJ), in def2-TZVP with def2-SVP on C and H. So were that path's intermediates, and the reactants' complex and the deepest one where the potential binds them by over 34 kJ/mol, in one whole spin. That functional also gave the harmonic vibrations (by finite differences), the dipoles, the Mayer bond orders and the Hirshfeld charges, whose free atoms are spherical, spin-restricted Hartree–Fock ones.", "energies": "Single points on those structures in def2-TZVPD, with no counterpoise correction. ωB97M-V is the main method, and each molecule has the spin that is lowest in it. Open shells are unrestricted, and so is a singlet saddle, pair's complex or molecule with a partly filled d shell, where ωB97X-D3(BJ) finds that lower. Those states were tested for stability only in that functional, from which the others start. The d⁰ molecules of Cr, Ru and Os were tested too, unless a doubt says otherwise, but are taken as open shells only where all four functionals prefer that by 8 kJ/mol or more, since exact exchange favours it. Other singlet molecules are restricted and untested. r²SCAN has no exact exchange, and usually puts barriers too low. Spin–orbit coupling is left out, but for the levels of free O, OH and halogen atoms, which are from separate first-order PBE0 runs in our DFT code.", "CCSD(T)": "On restricted Hartree–Fock orbitals with a frozen core, in def2-TZVPP, plus MP2's change on going to def2-QZVPP. It isn't extrapolated to a complete basis. Transition metals' outer s and p shells, and the d shells of Ga to Br and In to I, are correlated in these valence bases with no counterpoise correction, which overbinds their saddles and complexes (by up to 26 kJ/mol, or 39%, in a few tests in MP2).", "thermal_terms": "Ideal gases at 1 bar, of rigid rotors with unscaled harmonic vibrations, each in one conformer. The entropy of modes under about 100 cm⁻¹ is damped by Grimme's formula. All the methods share these terms.", "rates": "Transition-state theory from the free reactants over each saddle, with Eckart's tunnelling. That is in series with their meeting, as hard spheres 5 Å across, and with the products' parting, by detailed balance with such a meeting (or for a single product, with its falling apart at kT/h). They're forward rates, in the limit of high pressure, with any complex in a steady state. An error of 10 kJ/mol changes one eightfold at 300 °C. The shared entropies' error can be tenfold too, and isn't in the spread."}, "known_errors": ["Against measurements on small molecules, ωB97M-V missed three of our five marks. Its reaction enthalpies are off by 7 kJ/mol on average (8%) in 27 cases with no transition metal, which passed, and by 20 (24%) in 14 with one, which missed. Its 16 rates of abstraction are off threefold on average, which passed. Its 12 other rates are off twentyfold, and their changes between like cases by 106%, which missed. The worst are its only two of transition metals: Ti(NMe2)4 with NH3 is ten million times too slow, for no known reason, and Fe(CO)4 with H2, which changes spin, 20,000 times too fast. Its 20 activation energies are off by 7 kJ/mol (42%), which missed. In that order CCSD(T), which lacks that Ti case, is off by 6%, 16%, elevenfold, eightfold and 21%. Four more cases have no calculated rate. Nearly all the rates are of silanes and germanes, and none is of Mo, W, Ru, Rh or Ir, nor of an exchange between centres, a silylation, an addition to an oxo or a transfer of O.", "In 47 random cases with a rate, most of them small, a separate search from other random starts gave one over ten times higher in 1 (2%), by 300,000 times, and over ten times lower in 2.", "DFT refines only the potential's lowest saddle for a stage, unless that fails. "], "molecules": {"CuCl": {"spin": "singlet", "reacting_bonds": ["Cu–Cl 2.08 Å, order 0.94"], "charges_e": ["Cu +0.42"], "dipole_D": 5.57, "symmetry_number": 1}, "SiCl3": {"spin": "doublet", "dipole_D": 0.59, "symmetry_number": 3}, "Cu": {"spin": "doublet", "dipole_D": 0.0, "symmetry_number": 1}, "SiCl4": {"spin": "singlet", "reacting_bonds": ["Si–Cl 2.02 Å, order 1.25"], "charges_e": ["Si +0.34"], "dipole_D": 0.01, "symmetry_number": 12}}, "reaction_enthalpy_at_298_K_kJ_mol": {"ωB97M-V": -93.4, "PW6B95-D3(BJ)": -94.6, "PBE0-D3(BJ)": -93.7, "r²SCAN-D4": -79.6, "CCSD(T)": -89.2, "range": "15.0 kJ/mol, 17% of their mean size", "signs": "agree"}, "of_which_zero_point_kJ_mol": 3.8, "reaction_entropy_at_298_K_J_mol_K": -59.8, "ωB97M-V_reaction_free_energy_at_1_bar_kJ_mol": {"100 °C": -71.1, "200 °C": -65.2, "300 °C": -59.4, "400 °C": -53.7}, "paths": [{"whole_spin": "doublet", "tries": 264, "path": "The lowest found. A lower one may exist.", "stages": [{"saddle_between": "the reactants' complex and the products' complex, by descents in DFT", "imaginary_mode_cm-1": "87i", "enthalpy_over_the_free_reactants_at_298_K_kJ_mol": {"ωB97M-V": -60.0, "PW6B95-D3(BJ)": -68.8, "PBE0-D3(BJ)": -68.8, "r²SCAN-D4": -81.8, "CCSD(T)": -56.0, "range": "25.8 kJ/mol, 38% of their mean size", "signs": "agree"}, "of_which_zero_point_kJ_mol": 2.4, "entropy_at_298_K_J_mol_K": -151.4, "parting": ["Cu–Cl 2.34 Å, order 0.44"], "forming": ["Si–Cl 2.25 Å, order 0.77"], "other_bonds_between_the_two": ["Cu–Si 2.36 Å, order 0.63"], "charge_on_the_first_reactants_atoms_e": 0.15, "spin_on_them": 0.63, "structure_Å": "Cu 0.00 0.00 0.00; Cl 1.36 1.58 -1.07; Cl 1.65 3.72 1.22; Si 0.36 2.17 0.87; Cl 0.26 1.36 2.79; Cl -1.42 3.02 0.36"}], "lowest_complexes_found": [{"what": "the reactants' complex", "enthalpy_over_the_free_reactants_at_298_K_kJ_mol": {"ωB97M-V": -119.0, "PW6B95-D3(BJ)": -125.3, "PBE0-D3(BJ)": -127.5, "r²SCAN-D4": -161.1, "range": "42.1 kJ/mol, 32% of their mean size", "signs": "agree"}, "entropy_at_298_K_J_mol_K": -139.1, "parting": ["Cu–Cl 2.09 Å, order 1.00"], "forming": ["Si–Cl 4.04 Å, order 0.07"], "other_bonds_between_the_two": ["Cu–Cl 2.32 Å, order 0.45", "Cu–Si 2.27 Å, order 0.70"], "charge_on_the_first_reactants_atoms_e": -0.01, "spin_on_them": 0.46}]}], "rates": {"°C": [100, 200, 300, 400], "log10_rate_constant_cm3_per_molecule_and_s": {"ωB97M-V": [-9.5, -9.5, -9.5, -9.7], "PW6B95-D3(BJ)": [-9.5, -9.5, -9.5, -9.5], "PBE0-D3(BJ)": [-9.5, -9.5, -9.5, -9.5], "r²SCAN-D4": [-9.5, -9.5, -9.4, -9.4], "CCSD(T)": [-9.5, -9.5, -9.6, -9.9], "range": [0.0, 0.0, 0.2, 0.5]}, "ωB97M-V_log10_chance_per_collision": [0.0, 0.0, -0.1, -0.3], "ωB97M-V_limited_at_300_°C_by": "the reactants' meeting, so this is only a ceiling, and the need to line up can make the real rate far lower", "ωB97M-V_tunnelling_factor_at_the_highest_saddle": [1.0, 1.0, 1.0, 1.0]}, "doubts": ["Some of these results are doubtful; see the notes after them."], "notes_on_the_results": {"doubts": ["Its highest saddle lies below the free reactants in electronic energy, where transition-state theory overstates the rate. No barrier was sought on the way into the complex before it."]}, "run_times": ["search over shapes, conformers and spins, with the learned potential OrbMol-v2, 3 runs (2 to 5 atoms): 8 to 13 s each on 4 vCPUs (AMD EPYC, Intel Xeon).", "ωB97X-D3(BJ) relaxations and vibrations, and single points in four functionals, in PySCF, 2 runs (1 to 2 atoms): 8 to 22 s each on 16 vCPUs (AMD EPYC).", "ωB97X-D3(BJ) relaxations and vibrations, and single points in four functionals, in PySCF (4 atoms): 217 s on 4 vCPUs (AMD EPYC).", "ωB97X-D3(BJ) relaxations and vibrations, and single points in four functionals, in PySCF (5 atoms): 105 s on 8 vCPUs (AMD EPYC).", "search for a reaction's path, with the learned potential OrbMol-v2, 2 runs (6 atoms): 113 to 238 s each on 16 vCPUs (AMD EPYC).", "ωB97X-D3(BJ) saddle search and vibrations, and single points in four functionals, in PySCF (6 atoms): 2,271 s on 8 vCPUs (AMD EPYC).", "ωB97X-D3(BJ) relaxation of a complex, its vibrations, and single points in four functionals, in PySCF (6 atoms): 522 s on 8 vCPUs (Intel Xeon).", "CCSD(T) in a triple-zeta basis, and MP2 in that and a quadruple-zeta one, in PySCF (6 atoms): 3,963 s on 16 vCPUs (AMD EPYC).", "CCSD(T) in a triple-zeta basis, and MP2 in that and a quadruple-zeta one, in PySCF, 2 runs (1 to 2 atoms): 23 to 59 s each on 4 vCPUs (AMD EPYC).", "CCSD(T) in a triple-zeta basis, and MP2 in that and a quadruple-zeta one, in PySCF, 2 runs (4 to 5 atoms): 164 to 302 s each on 8 vCPUs (AMD EPYC)."]}